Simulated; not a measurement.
{"formula": "CaPdGe2", "space_group": "Immm", "property": "orbital make-up of the electronic states", "method": {"name": "r²SCAN, with Löwdin's projections of the states", "program": "our DFT code", "known_error": "In our tests on 61 crystals, our DFT code and VASP agreed within 0.05 eV on a centre and 1 point on a share nine times in ten, but another choice of orbitals often changes a share by 10 to 60% of itself, and typically moves a centre by 0.1 eV, or by 0.3 for an early metal's d and 0.7 for a metal's p."}, "notes": ["Our DFT code projects the states on free atoms' orbitals, made orthogonal by Löwdin's method, and our own script averages over energy, so counts and shares are approximate.", "A shell's centre is the mean energy of the middle 80% of its filled states, over all its element's atoms, and its marks are the means around their 10% and 90% points. Its count includes its share of the bonds, so a formally empty shell has one too.", "Energies are from the Fermi level, and states are counted down to −12 eV, or −17 for Ge 4s and Ge 4p. A shell may have gaps between its marks, so its centre is a mean and needn't be a level. Weight in a distant band can pull a mark far out, and the centre too.", "Densities of states are of both spins, and are converged to about 5%, except beside narrow peaks and in dips. Those at the Fermi level are averaged over about 0.1 eV, so beside a steep edge they take in its tail.", "The rest of the states lies in shells that aren't named, such as most elements' outer s, or in no orbital, as between the atoms. Most metals' empty p shells aren't projected on, so their neighbours' counts and shares take in part of that weight.", "The empty d shell of Ca is projected on for the shares, and not for the counts.", "The d shell of Ca is wide enough to take in part of the neighbours' states, so its weight at the Fermi level can be too high."], "structure": {"cell": {"a": 4.427, "b": 8.913, "c": 16.048}, "sites": [["Ca", "4g", 0, 0.2401, 0], ["Ca", "4i", 0, 0, 0.2027], ["Pd", "8l", 0, 0.2502, 0.3503], ["Ge", "4i", 0, 0, 0.421], ["Ge", "4j", 0.5, 0, 0.0749], ["Ge", "8l", 0, 0.3526, 0.1937]], "relaxed_in": "r²SCAN", "starting_structure": "a guess, made by putting other elements into another crystal's structure, and relaxing or resizing it with learned potentials"}, "values": {"filled_shells": {"Pd 4d": {"electrons_per_atom": 9.3, "centre_eV": -3.81, "lower_mark_eV": -5.2, "upper_mark_eV": -2.2}, "Ge 4s": {"electrons_per_atom": 1.5, "centre_eV": -8.53, "lower_mark_eV": -10.8, "upper_mark_eV": -2.8}, "Ge 4p": {"electrons_per_atom": 3.0, "centre_eV": -2.94, "lower_mark_eV": -6.6, "upper_mark_eV": -0.6}}, "states_at_the_fermi_level_per_eV_per_atom": 0.34, "mean_states_per_eV_per_atom_in_ranges_from_the_fermi_level": {"−1.5 to 0 eV": 0.45, "−0.3 to 0 eV": 0.36, "0 to 0.3 eV": 0.33, "0 to 1.5 eV": 0.32}, "shares_at_the_fermi_level_percent": {"Ge 4p": 54, "Ca 3d": 22, "Pd 4d": 13, "Ge 4s": 5, "the rest": 6}, "states_at_the_fermi_level_per_eV_per_atom_of_its_element": {"Ca 3d": 0.31, "Pd 4d": 0.18, "Ge 4s": 0.034, "Ge 4p": 0.37}}, "ground_state": {"method": "r²SCAN", "program": "our DFT code", "energy_above_hull_meV_per_atom": 29, "magnetic_order": "none"}, "notes_on_the_results": {"notes": ["Within 1.5 eV of the Fermi level the density of states, per eV and atom and averaged over about 0.1 eV, is highest (0.57) at −1.20 eV. Within 1.5 eV of the Fermi level it is lowest (0.28) at +1.40 eV."]}, "run_times": {"this_property": ["Our DFT code, r²SCAN single point with density of states, 2 runs (16 atoms, 8×8×8 k-mesh, 15×15×15 k-mesh for the density of states): 1.8 to 2.4 min each on 16 vCPUs.", "Of these, the runs added for the analysis of the shells (methods run: r²SCAN) used 38 vCPU-minutes.", "Of these, the runs added for the analysis of the Fermi level (methods run: r²SCAN) used 29 vCPU-minutes.", "A calculation may also rest on runs that weren't added for it."]}}